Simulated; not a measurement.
{"formula": "Tl3AtCl2", "space_group": "C2/c", "property": "Bader charges", "method": {"name": "r²SCAN+rVV10, with Bader's analysis of the density", "program": "our DFT code", "known_error": "In our tests on over 100 crystals, our DFT code's and VASP's mean charges of an element differed by 0.01 e in the median, and by about 0.3 e at most, in perchlorates, where our DFT code's match a calculation with all the electrons."}, "notes": ["A Bader charge is not an oxidation state: in a salt it's usually smaller, and in an alloy it also counts how the atoms share the space.", "Our own script averages the atoms' charges, and gives any maximum of the density on a bond between two like atoms of a non-metal or metalloid to those atoms.", "The values leave out spin–orbit coupling.", "The remaining notes are on the crystal's structure and ground state.", "The crystal's structure is within 0.1 Å of space group Immm.", "Nearly all the compounds of At from which the hull is built are copies of like elements' compounds, so a missing competing phase is likelier than usual.", "Spin–orbit coupling, left out unless a result names it, is strong in At. In our r²SCAN tests it raised four astatides' formation energies by 0.2 eV per At atom, lowered KAtF₄'s by as much, and narrowed the astatides' gaps by up to 0.9 eV.", "Without spin–orbit coupling, the gap in r²SCAN+rVV10 of a halide of Tl or Pb is typically about 10% too narrow.", "With spin–orbit coupling a gap in r²SCAN+rVV10 is usually too narrow, so it needn't be nearer the real one than the gap without."], "values": {"mean_charges_e": {"Tl": 0.66, "At": -0.49, "Cl": -0.74}, "mean_basin_volumes_Å3": {"Tl": 33.0, "At": 51.2, "Cl": 33.4}}, "structure": {"cell": {"a": 14.551, "b": 6.702, "c": 9.397, "beta": 108.83}, "sites": [["Tl", "4e", 0, 0.0006, 0.25], ["Tl", "8f", 0.19, 0.5007, 0.595], ["At", "4e", 0, 0.5007, 0.25], ["Cl", "8f", 0.1601, 0.0015, 0.5801]], "relaxed_in": "r²SCAN+rVV10", "starting_structure": "a guess, made by putting other elements into another crystal's structure, with its cell estimated from like compounds, by learned potentials and a fit to DFT's volumes"}, "ground_state": {"method": "r²SCAN+rVV10", "program": "our DFT code", "energy_above_hull_meV_per_atom": 59, "magnetic_order": "none"}, "run_times": {"this_property": ["Our DFT code, r²SCAN+rVV10 single point with Bader charges (12 atoms, 108 k-points): 8 s on 16 vCPUs (AMD EPYC)."]}}